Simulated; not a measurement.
{"material": "Fm-3m ZrO₂(110) on I23 Bi₁₂SiO₂₀(110)", "family": "junctions of semiconductors and insulators", "design": {"substrate": "Bi12SiO20", "film": "ZrO2 Fm-3m", "fit": 1}, "method": "One abrupt interface between two stoichiometric slabs in vacuum, at 0 K, with the film strained to the substrate. Indices are on the axes of each space group's standard setting. Each crystal was relaxed beforehand in r²SCAN+rVV10 in VASP. The learned potential PET-MAD ranked its faces and endings, and with D3 chose the arrangement, and but for magnetic metals and some other magnets set the film's thinning and inner displacements and each slab's far face, which DFT holds as they are. r²SCAN+rVV10 in our DFT code (PAW, 480 eV, dipole correction) relaxed up to 6 Å on each side of the interface, and the same atoms of each slab alone, for up to three pairs of endings. The values are those of the pair with the highest work of separation less the cost of its two cuts, which is the potential's less what the bare slabs gain in DFT. Band edges are those of the unstrained bulk crystals in HSE06, plus any spin–orbit shift, lined up by the atoms' potentials in each slab's middle, and followed to the interface along any field there. The spin–orbit shifts of Bi₁₂SiO₂₀ are HSE06's own, on that build. They're how far the whole zone's edges move, against the mean potential, when the coupling is turned on. The spin–orbit shifts of ZrO₂ are from r²SCAN in VASP.", "check_against_measurements": {"summary": "The valence offsets were compared with published measurements on 103 pairs, whatever face was measured, and the conduction offsets on 40, many of them derived from measured gaps. They were 0.91 and 0.93 eV off (root mean square). Half of the valence offsets were within 0.38 eV, but 19 missed by over 1 eV, and the worst by 3.9 eV. Sorted afterwards, those with a face that is said to be made neutral by a partly filled plane, or with a warning of a field, did no better than predicting no change, and those with a gap of over 6 eV were about 1.2 eV off. The work and the dipole are unchecked. About a fifth of the library was added after this comparison: most of its magnets, ordered alloys and semimetals, every crystal of over 24 atoms, and those with Pr, Nd or a noble gas.", "properties": {"valence offset": {"bar": "missed, with a mean error in a change of 0.92 eV, against a bar of 0.35 and 1.76 for predicting no change", "least_change_taken_as_resolved": "0.95 eV"}, "conduction offset": {"bar": "missed, with a mean error in a change of 0.70 eV, against a bar of 0.35 and 1.42 for predicting no change", "least_change_taken_as_resolved": "0.95 eV"}}}, "known_limit": "Our DFT code often warns that a k-mesh, which is shifted off Γ, lacks the crystal's symmetry. For 107 bulk crystals with that warning, the HSE06 gaps were within 0.1 eV of VASP's. Its effect on the slabs is untested.", "warnings": ["Only those faces of Bi₁₂SiO₂₀ that have small cells were tried, so it may have one of lower energy.", "Nothing tests how far the two crystals would react in time, or whether this interface could be grown. Other faces, endings or oxygen contents can give very different values."], "caution": "Some of these results are doubtful; see the notes after them.", "substrate": {"formula": "Bi12SiO20", "space_group": "I23", "lattice_lengths_A": [10.07, 10.07, 10.07], "face": "(110)", "cells_in_the_ending": 1, "outer_planes_before_relaxing": "Bi, O₄ at 0.9 Å, Bi₂ at 1.3 Å, O₂ at 1.9 Å (the cut goes through a plane of Bi₂, and leaves it partly filled, with Bi)", "on_the_relaxed_bare_face": "each element's outermost atom lies at a depth of 0.0 Å for Bi, 0.3 Å for O and 3.3 Å for Si", "hse06_gap_eV": 3.2, "r2scan_rvv10_gap_without_spin_orbit_coupling_eV": 2.82, "spin_orbit_coupling_included": true, "bare_ionisation_energy_eV": 6.2, "bare_electron_affinity_eV": 3.0}, "film": {"formula": "ZrO2", "space_group": "Fm-3m", "lattice_lengths_A": [5.081, 5.081, 5.081], "face": "(110)", "cells_in_the_ending": 1, "outer_planes_before_relaxing": "ZrO₂, ZrO₂ at 1.8 Å", "on_the_relaxed_bare_face": "each element's outermost atom lies at a depth of 0.0 Å for O and 0.3 Å for Zr", "note": "The lattice lengths are the unstrained crystal's, and the bare levels the strained film's.", "hse06_gap_eV": 5.0, "r2scan_rvv10_gap_without_spin_orbit_coupling_eV": 3.89, "spin_orbit_coupling_included": true, "bare_ionisation_energy_eV": 6.49, "bare_electron_affinity_eV": 1.49}, "fit": "4 cells of ZrO₂(110) on 1 of Bi₁₂SiO₂₀(110), with [1-11] along [1-1-1], in 71.7 Å² and 231 atoms; the film is strained by −0.9% and −0.9% in the plane and +0.9% along its normal", "values": {"valence_offset_eV": -0.83, "conduction_offset_eV": 0.96, "work_of_separation_J_per_m2": 1.58, "shortest_distance_across_A": 2.08, "interface_dipole_eV": -0.54, "alignment": "straddling (type I), with the lower conduction edge in Bi₁₂SiO₂₀ and the higher valence edge in Bi₁₂SiO₂₀"}, "standard_errors": {}, "definitions": {"valence_offset_eV": "The film's valence edge less the substrate's.", "conduction_offset_eV": "The film's conduction edge less the substrate's.", "work_of_separation_J_per_m2": "The energy to part the interface into two relaxed slabs, with the film still strained.", "shortest_distance_across_A": "The shortest distance between an atom of the substrate and one of the film.", "interface_dipole_eV": "How far joining raises the film's levels against the substrate's, from where a common vacuum level puts them."}, "search": ["the learned potential PET-MAD, with D3's dispersion, relaxed 32 placings, and has a work of separation of 1.61 J/m² for this one", "Bi₁₂SiO₂₀ ends, before relaxing and in one cell of its face, in Bi, O₄ at 0.9 Å, Bi₂ at 1.3 Å, O₂ at 1.9 Å (the cut goes through a plane of Bi₂, and leaves it partly filled, with Bi)", "ZrO₂ ends, before relaxing and in one cell of its face, in ZrO₂, ZrO₂ at 1.8 Å"], "other_endings": [], "bonding": "shortest distance across 2.08 Å (Zr–O, the film's atom first); contacts within 1.17 times their covalent radii and 0.7 Å of both atoms' shortest: Zr–O 4.2 per nm² at 2.08–2.15 Å, O–Bi 2.8 per nm² at 2.27–2.38 Å", "structure": {"cell_A": [[8.721, 0.0, 0.0], [-2.907, 8.222, 0.0], [0.0, 0.0, 56.0]], "symbols": "Bi O O O O Bi Bi O O O Bi Bi Bi O Si O O O O O Bi Bi Bi O O O Bi Bi O O O O Bi Bi O O O O Bi Bi O O O Bi Bi Bi O Si O O O O O Bi Bi Bi O O O Bi Bi O O O O Bi Bi O O O O Bi Bi O O O Bi Bi Bi O Si O O O O O Bi Bi Bi O O O Bi Bi O O O O Bi Zr O O Zr O O Zr O O Zr O O Zr O O Zr O O Zr O O Zr O O Zr O O Zr O O Zr O O Zr O O Zr O O Zr O O Zr O O Zr O O Zr O O Zr O O Zr O O Zr O O Zr O O Zr O O Zr O O Zr O O Zr O O Zr O O Zr O O Zr O O Zr O O Zr O O Zr O O Zr O O Zr O O Zr O O Zr O O Zr O O Zr O O Zr O O Zr O O Zr O O Zr O O Zr O O Zr O O Zr O O", "substrate_atoms": 99, "positions_from_the_learned_potential_A": [[3.47, 3.19, 7.51], [1.59, 1.89, 7.8], [2.06, 4.57, 8.11], [1.92, 7.92, 8.19], [-1.05, 3.58, 8.33], [2.67, 0.12, 8.66], [6.58, 5.4, 8.71], [4.86, 4.26, 8.86], [3.65, 1.93, 9.3], [5.26, 7.29, 9.57], [0.71, 3.27, 9.32], [2.71, 6.47, 9.43], [5.87, 1.79, 9.8], [0.63, 5.91, 9.95], [5.8, 8.16, 10.82], [2.39, 8.22, 10.89], [6.92, 5.02, 10.79], [1.66, 0.06, 10.72], [8.1, 1.47, 10.83], [5.29, 2.65, 11.66], [-0.1, 6.06, 11.89], [5.06, 4.82, 11.96], [2.81, 2.0, 12.19], [5.4, 7.44, 12.24], [0.61, 4.08, 12.46], [2.28, 6.17, 12.71], [2.86, 8.16, 13.0], [-0.75, 2.69, 13.21], [3.64, 0.46, 13.36], [6.44, 4.75, 13.54], [3.53, 3.5, 13.6], [1.15, 1.62, 13.65], [-1.99, 7.75, 14.35], [2.15, 4.82, 14.45], [4.05, 5.73, 15.15], [7.94, 0.39, 15.2], [-0.58, 3.54, 15.25], [2.13, 7.7, 15.44], [5.69, 4.3, 15.59], [3.83, 1.31, 15.79], [2.13, 0.14, 16.11], [6.55, 6.06, 16.3], [2.36, 3.33, 16.61], [3.83, 7.39, 16.61], [-0.04, 2.27, 16.82], [-0.04, 6.02, 16.93], [6.55, 1.7, 17.1], [2.91, 4.11, 17.96], [-0.53, 4.11, 17.96], [4.05, 0.87, 17.96], [4.56, 4.11, 17.96], [2.36, 5.67, 17.96], [-0.58, 6.74, 18.82], [5.69, 1.96, 18.98], [2.15, 0.71, 19.1], [5.69, 6.07, 19.31], [2.36, 3.33, 19.31], [3.53, 8.19, 19.62], [-0.58, 2.05, 19.8], [-0.04, 4.04, 20.12], [2.15, 6.8, 20.33], [6.55, 4.57, 20.48], [3.53, 0.64, 20.67], [-2.28, 7.62, 20.72], [4.05, 5.73, 20.77], [3.83, 3.64, 21.47], [7.97, 0.71, 21.57], [1.15, 1.62, 22.27], [2.13, 4.5, 22.32], [2.33, 7.65, 22.37], [-0.78, 3.58, 22.56], [2.78, 0.19, 22.71], [6.73, 5.42, 22.91], [5.02, 4.26, 23.2], [3.62, 1.94, 23.5], [5.23, 7.51, 23.62], [0.95, 3.29, 23.72], [2.86, 6.39, 23.96], [5.71, 1.96, 24.14], [0.67, 5.88, 24.12], [5.82, 8.16, 25.0], [5.35, 0.03, 25.1], [6.94, 4.93, 25.1], [-1.27, 8.04, 25.0], [-0.42, 1.52, 25.15], [5.34, 2.56, 26.12], [-0.24, 6.15, 25.97], [5.32, 4.67, 26.82], [3.03, 1.61, 26.97], [5.21, 7.33, 26.27], [0.56, 4.02, 26.59], [2.23, 6.12, 26.52], [3.25, 7.87, 27.2], [-0.64, 2.46, 27.34], [4.02, 0.3, 28.31], [6.88, 4.17, 28.26], [3.51, 3.54, 27.64], [1.27, 2.06, 28.35], [1.96, 4.8, 28.21], [1.13, 2.1, 48.22], [0.38, 4.13, 48.48], [1.88, 6.25, 48.49], [1.13, 5.18, 46.81], [3.3, 5.17, 46.63], [1.85, 3.12, 46.63], [1.13, 2.11, 44.75], [0.42, 4.17, 44.83], [1.87, 6.22, 44.82], [1.13, 5.19, 43.02], [3.32, 5.19, 43.02], [1.86, 3.12, 43.02], [1.13, 2.1, 41.21], [0.41, 4.16, 41.21], [1.86, 6.21, 41.21], [1.13, 5.19, 39.4], [3.32, 5.19, 39.4], [1.86, 3.12, 39.4], [1.13, 2.1, 37.59], [0.41, 4.16, 37.59], [1.86, 6.21, 37.59], [1.13, 5.19, 35.78], [3.32, 5.19, 35.78], [1.86, 3.12, 35.78], [1.13, 2.06, 34.01], [0.37, 4.11, 33.98], [1.83, 6.17, 34.01], [1.08, 5.13, 32.3], [3.18, 5.36, 31.95], [1.93, 3.14, 32.25], [1.12, 2.15, 30.5], [0.5, 4.28, 30.41], [3.86, 6.14, 28.53], [4.04, 0.04, 48.22], [3.29, 2.07, 48.48], [4.79, 4.19, 48.49], [4.04, 3.12, 46.81], [6.21, 3.12, 46.63], [4.76, 1.06, 46.63], [4.04, 0.05, 44.75], [3.32, 2.12, 44.83], [4.77, 4.17, 44.82], [4.04, 3.13, 43.02], [6.22, 3.13, 43.02], [4.76, 1.07, 43.02], [4.04, 0.05, 41.21], [3.32, 2.11, 41.21], [4.76, 4.15, 41.21], [4.04, 3.13, 39.4], [6.22, 3.13, 39.4], [4.76, 1.07, 39.4], [4.04, 0.05, 37.59], [3.32, 2.11, 37.59], [4.76, 4.15, 37.59], [4.04, 3.13, 35.78], [6.22, 3.13, 35.78], [4.76, 1.07, 35.78], [4.06, 0.09, 33.99], [3.29, 2.06, 34.06], [4.7, 4.17, 33.87], [4.06, 3.23, 32.04], [6.36, 3.12, 32.15], [4.72, 1.24, 32.17], [3.95, 0.37, 30.4], [3.27, 2.27, 30.31], [4.9, 4.22, 30.45], [6.94, 4.15, 48.22], [6.2, 6.18, 48.48], [1.88, 0.08, 48.49], [-1.78, 7.24, 46.81], [0.4, 7.23, 46.63], [-1.05, 5.18, 46.63], [6.94, 4.16, 44.75], [6.23, 6.23, 44.83], [1.87, 0.06, 44.82], [-1.78, 7.24, 43.02], [0.41, 7.25, 43.02], [-1.05, 5.18, 43.02], [6.95, 4.16, 41.21], [6.22, 6.22, 41.21], [1.86, 0.04, 41.21], [-1.78, 7.24, 39.4], [0.41, 7.25, 39.4], [-1.05, 5.18, 39.4], [6.95, 4.16, 37.59], [6.22, 6.22, 37.59], [1.86, 0.04, 37.59], [-1.78, 7.24, 35.78], [0.41, 7.25, 35.78], [-1.05, 5.18, 35.78], [6.91, 4.14, 34.0], [6.19, 6.17, 34.07], [-1.01, 8.2, 33.86], [-1.66, 7.27, 32.03], [0.63, 7.17, 31.93], [-1.06, 5.25, 32.24], [7.02, 4.19, 30.43], [6.39, 6.24, 30.28], [1.88, 0.19, 30.46], [4.04, 6.21, 48.22], [6.2, 0.02, 48.48], [7.7, 2.13, 48.49], [6.94, 1.07, 46.81], [0.4, 1.06, 46.63], [4.76, 7.23, 46.63], [4.04, 6.22, 44.75], [6.23, 0.06, 44.83], [7.68, 2.11, 44.82], [6.95, 1.08, 43.02], [0.41, 1.08, 43.02], [4.76, 7.24, 43.02], [4.04, 6.21, 41.21], [6.22, 0.05, 41.21], [7.67, 2.1, 41.21], [6.95, 1.08, 39.4], [0.41, 1.08, 39.4], [4.76, 7.24, 39.4], [4.04, 6.21, 37.59], [6.22, 0.05, 37.59], [7.67, 2.1, 37.59], [6.95, 1.08, 35.78], [0.41, 1.08, 35.78], [4.76, 7.24, 35.78], [4.07, 6.25, 34.0], [6.19, 0.01, 33.88], [7.63, 2.05, 34.02], [6.93, 1.06, 32.02], [0.35, 1.19, 32.18], [4.94, 7.28, 32.2], [4.37, 6.23, 30.47], [3.13, 8.03, 30.48], [7.71, 2.12, 30.18]], "relaxed_positions_A": [[3.47, 3.19, 7.51], [1.59, 1.89, 7.8], [2.06, 4.57, 8.11], [1.92, 7.92, 8.19], [-1.05, 3.58, 8.33], [2.67, 0.12, 8.66], [6.58, 5.4, 8.71], [4.86, 4.26, 8.86], [3.65, 1.93, 9.3], [5.26, 7.29, 9.57], [0.71, 3.27, 9.32], [2.71, 6.47, 9.43], [5.87, 1.79, 9.8], [0.63, 5.91, 9.95], [5.8, 8.16, 10.82], [2.39, 8.22, 10.89], [6.92, 5.02, 10.79], [1.66, 0.06, 10.72], [8.1, 1.47, 10.83], [5.29, 2.65, 11.66], [-0.1, 6.06, 11.89], [5.06, 4.82, 11.96], [2.81, 2.0, 12.19], [5.4, 7.44, 12.24], [0.61, 4.08, 12.46], [2.28, 6.17, 12.71], [2.86, 8.16, 13.0], [-0.75, 2.69, 13.21], [3.64, 0.46, 13.36], [6.44, 4.75, 13.54], [3.53, 3.5, 13.6], [1.15, 1.62, 13.65], [-1.99, 7.75, 14.35], [2.15, 4.82, 14.45], [4.05, 5.73, 15.15], [7.94, 0.39, 15.2], [-0.58, 3.54, 15.25], [2.13, 7.7, 15.44], [5.69, 4.3, 15.59], [3.83, 1.31, 15.79], [2.13, 0.14, 16.11], [6.55, 6.06, 16.3], [2.36, 3.33, 16.61], [3.83, 7.39, 16.61], [-0.04, 2.27, 16.82], [-0.04, 6.02, 16.93], [6.55, 1.7, 17.1], [2.91, 4.11, 17.96], [-0.53, 4.11, 17.96], [4.05, 0.87, 17.96], [4.56, 4.11, 17.96], [2.36, 5.67, 17.96], [-0.58, 6.74, 18.82], [5.69, 1.96, 18.98], [2.15, 0.71, 19.1], [5.69, 6.07, 19.31], [2.36, 3.33, 19.31], [3.53, 8.19, 19.62], [-0.58, 2.05, 19.8], [-0.04, 4.04, 20.12], [2.15, 6.8, 20.33], [6.55, 4.57, 20.48], [3.53, 0.64, 20.67], [-2.28, 7.62, 20.72], [4.05, 5.73, 20.77], [3.83, 3.64, 21.47], [7.97, 0.71, 21.57], [1.15, 1.62, 22.27], [2.13, 4.5, 22.32], [2.33, 7.65, 22.37], [-0.78, 3.58, 22.56], [2.78, 0.19, 22.71], [6.73, 5.42, 22.91], [5.04, 4.25, 23.21], [3.61, 1.94, 23.51], [5.23, 7.51, 23.62], [0.94, 3.29, 23.72], [2.85, 6.38, 23.95], [5.69, 1.95, 24.13], [0.66, 5.88, 24.14], [5.81, 8.16, 25.0], [5.33, 0.02, 25.1], [6.95, 4.93, 25.11], [-1.27, 8.05, 25.0], [-0.44, 1.52, 25.15], [5.32, 2.56, 26.12], [-0.24, 6.16, 25.98], [5.32, 4.68, 26.8], [3.04, 1.62, 26.95], [5.21, 7.33, 26.27], [0.55, 4.03, 26.62], [2.23, 6.12, 26.54], [3.25, 7.87, 27.19], [-0.65, 2.45, 27.34], [4.01, 0.32, 28.31], [6.86, 4.17, 28.27], [3.5, 3.54, 27.64], [1.27, 2.07, 28.35], [1.96, 4.8, 28.2], [1.12, 2.09, 48.23], [0.38, 4.12, 48.49], [1.88, 6.24, 48.49], [1.12, 5.17, 46.82], [3.3, 5.16, 46.64], [1.85, 3.11, 46.63], [1.12, 2.1, 44.76], [0.41, 4.16, 44.83], [1.86, 6.22, 44.83], [1.12, 5.18, 43.03], [3.31, 5.18, 43.03], [1.85, 3.12, 43.03], [1.12, 2.09, 41.22], [0.4, 4.15, 41.22], [1.85, 6.2, 41.22], [1.12, 5.18, 39.4], [3.31, 5.18, 39.4], [1.85, 3.12, 39.4], [1.12, 2.09, 37.59], [0.4, 4.15, 37.59], [1.85, 6.2, 37.59], [1.12, 5.18, 35.78], [3.31, 5.18, 35.78], [1.85, 3.12, 35.78], [1.12, 2.05, 34.0], [0.35, 4.09, 33.98], [1.81, 6.15, 34.02], [1.07, 5.12, 32.3], [3.17, 5.37, 31.95], [1.93, 3.14, 32.26], [1.12, 2.15, 30.49], [0.49, 4.28, 30.41], [3.89, 6.15, 28.51], [4.03, 0.03, 48.23], [3.28, 2.07, 48.49], [4.78, 4.18, 48.49], [4.03, 3.12, 46.82], [6.2, 3.11, 46.64], [4.75, 1.06, 46.63], [4.03, 0.04, 44.76], [3.32, 2.11, 44.83], [4.77, 4.16, 44.83], [4.03, 3.12, 43.03], [6.21, 3.13, 43.03], [4.76, 1.06, 43.03], [4.03, 0.04, 41.22], [3.31, 2.1, 41.22], [4.76, 4.14, 41.22], [4.03, 3.12, 39.4], [6.21, 3.13, 39.4], [4.76, 1.06, 39.4], [4.03, 0.04, 37.59], [3.31, 2.1, 37.59], [4.76, 4.14, 37.59], [4.03, 3.12, 35.78], [6.21, 3.13, 35.78], [4.76, 1.06, 35.78], [4.05, 0.08, 33.98], [3.27, 2.03, 34.07], [4.68, 4.14, 33.87], [4.05, 3.24, 32.02], [6.36, 3.12, 32.14], [4.72, 1.25, 32.17], [3.96, 0.38, 30.38], [3.27, 2.28, 30.29], [4.91, 4.23, 30.45], [6.93, 4.15, 48.23], [6.19, 6.18, 48.49], [1.88, 0.07, 48.49], [-1.78, 7.23, 46.82], [0.39, 7.22, 46.64], [-1.06, 5.17, 46.63], [6.94, 4.15, 44.76], [6.22, 6.22, 44.83], [1.86, 0.05, 44.83], [-1.78, 7.23, 43.03], [0.4, 7.24, 43.03], [-1.06, 5.17, 43.03], [6.94, 4.15, 41.22], [6.21, 6.21, 41.22], [1.85, 0.03, 41.22], [-1.78, 7.23, 39.4], [0.4, 7.24, 39.4], [-1.06, 5.17, 39.4], [6.94, 4.15, 37.59], [6.21, 6.21, 37.59], [1.85, 0.03, 37.59], [-1.78, 7.23, 35.78], [0.4, 7.24, 35.78], [-1.06, 5.17, 35.78], [6.9, 4.13, 33.99], [6.17, 6.15, 34.07], [-1.03, 8.18, 33.86], [-1.66, 7.28, 32.01], [0.64, 7.17, 31.92], [-1.07, 5.26, 32.24], [7.02, 4.19, 30.41], [6.39, 6.25, 30.26], [1.89, 0.2, 30.45], [4.03, 6.2, 48.23], [6.19, 0.01, 48.49], [7.69, 2.13, 48.49], [6.94, 1.06, 46.82], [0.39, 1.05, 46.64], [4.75, 7.22, 46.63], [4.03, 6.21, 44.76], [6.22, 0.05, 44.83], [7.67, 2.1, 44.83], [6.94, 1.07, 43.03], [0.4, 1.07, 43.03], [4.76, 7.23, 43.03], [4.03, 6.21, 41.22], [6.21, 0.04, 41.22], [7.66, 2.09, 41.22], [6.94, 1.07, 39.4], [0.4, 1.07, 39.4], [4.76, 7.23, 39.4], [4.03, 6.21, 37.59], [6.21, 0.04, 37.59], [7.66, 2.09, 37.59], [6.94, 1.07, 35.78], [0.4, 1.07, 35.78], [4.76, 7.23, 35.78], [4.06, 6.24, 33.98], [6.17, -0.01, 33.88], [7.61, 2.03, 34.02], [6.93, 1.07, 32.01], [0.35, 1.19, 32.17], [4.95, 7.28, 32.2], [4.37, 6.24, 30.45], [3.13, 8.04, 30.48], [7.71, 2.12, 30.18]], "largest_force_eV_per_A": 0.073}, "notes_on_the_results": {"warnings": ["Bi₁₂SiO₂₀'s bare levels, and so the dipole, are those of its partly filled plane, and may be far from a real surface's. So may the line-up, where the crystals hardly bond.", "The joined cell has rearranged, moving an atom of O in ZrO₂ by 2.7 Å, and another search could end elsewhere.", "The crystals have begun to react or mix, and the values include that. These atoms have lost at least half of their shortest bonds to their own crystal, and are bonded to the other: 1 O of ZrO₂ (from Zr to Bi).", "The comparison with measurements had no search of the whole zone, and took every spin–orbit shift from r²SCAN, so it doesn't test how the edges of Bi₁₂SiO₂₀ are found here."]}, "run_times": ["structure search with the learned potential PET-MAD and D3 (231 atoms): 837 s on 16 vCPUs (AMD EPYC).", "r²SCAN+rVV10 potentials and edges of a bulk crystal in our DFT code, 2 runs (3 to 33 atoms): 3 to 11 s each on 16 vCPUs (AMD EPYC).", "HSE06 band edges of a bulk crystal in our DFT code (33 atoms): 18 s on 60 vCPUs (AMD EPYC).", "HSE06 band edges of a bulk crystal in our DFT code (3 atoms): 7 s on 16 vCPUs (Intel Xeon).", "r²SCAN+rVV10 relaxation of a slab in our DFT code, 3 runs (99 to 231 atoms): 69 to 539 s each on 16 vCPUs (AMD EPYC, Intel Xeon).", "r²SCAN+rVV10 single point of a slab in our DFT code (231 atoms): 737 s on 60 vCPUs (Intel Xeon).", "r²SCAN+rVV10 single point of a slab in our DFT code, 2 runs (99 to 132 atoms): 101 to 117 s each on 16 vCPUs (AMD EPYC).", "HSE06 band edges of Bi₁₂SiO₂₀, at listed points and over the zone, in our DFT code (33 atoms): 38 s on 16 vCPUs (AMD EPYC).", "HSE06 band edges of Bi₁₂SiO₂₀ over the zone, without and with spin–orbit coupling, each started from r²SCAN, in our DFT code (33 atoms): 369 s on 16 vCPUs (Intel Xeon).", "HSE06 band edges of ZrO₂, at listed points and over the zone, in our DFT code (3 atoms): 10 s on 16 vCPUs (Intel Xeon)."]}